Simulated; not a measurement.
{"series": "Paramagnetic pairs with Ga on a site of Al in α-Al₂O₃, at the charge 0", "what_changes": "its partner (a small v is a vacancy)", "about": "These values are gathered from the members' own records, and the series may have further members that aren't given here. A pair of members is compared in the methods that have both. The methods disagree on it if two put it in opposite orders, each by more than any stated margin, and it's otherwise too close to tell if one is within that margin. Signs are counted likewise. A percentage is null where the mean size is within the margin. Agreement between methods doesn't show that they're right.", "quantities": [{"quantity": "the principal hyperfine coupling of ²⁷Al, for the shell and along the axis where it's largest in HSE06, in MHz", "methods_and_checks": ["These are calculated by DFT in VASP, in HSE06, a dielectric-dependent PBE0, r²SCAN and PBEsol, all at HSE06's static structure, with no spin–orbit coupling. Even in the hybrids, a small isotropic part can be off by tens of per cent or more for that reason, as each record's tests on radicals show. Each cell has one k-point. For the same spin density a coupling goes as 1/S. Against measured couplings, HSE06's median error in size was 7% for nuclei other than transition-metal guests' own, which passed our check, and 39% for those, which missed it: d³ and d⁵ ions were too small, and the d⁷ and d⁸ ions of Co, Ni and Cu too large."], "members": [{"member": "C_Al, S = 1/2", "note": "never the lowest charge", "HSE06": 17.0, "DD-PBE0": 15.8, "r²SCAN": 18.1, "PBEsol": 23.1}, {"member": "C_O, S = 1", "HSE06": 45.1, "DD-PBE0": 45.4, "r²SCAN": 43.0, "PBEsol": 47.0}, {"member": "Ca_Al, S = 1/2", "HSE06": -15.6, "DD-PBE0": -16.4, "r²SCAN": -13.7, "PBEsol": -13.0}, {"member": "Cl_O, S = 1/2", "note": "never the lowest charge", "HSE06": 13.1, "DD-PBE0": 12.2, "r²SCAN": 13.3, "PBEsol": 16.7}, {"member": "Cu_i, S = 1/2", "note": "the PAW file's error in its metal's a is large; never the lowest charge", "HSE06": 6.38, "DD-PBE0": 6.32, "r²SCAN": 7.62, "PBEsol": 5.42}, {"member": "F_O, S = 1/2", "note": "never the lowest charge", "HSE06": 13.9, "DD-PBE0": 12.9, "r²SCAN": 13.8, "PBEsol": 18.0}, {"member": "Ge_Al, S = 1/2", "note": "never the lowest charge", "HSE06": 7.88, "DD-PBE0": 7.32, "r²SCAN": 7.97, "PBEsol": 10.1}, {"member": "H_i, S = 1/2", "note": "never the lowest charge", "HSE06": -27.7, "DD-PBE0": -28.7, "r²SCAN": -28.0, "PBEsol": -18.9}, {"member": "Hf_Al, S = 1/2", "note": "never the lowest charge", "HSE06": 13.0, "DD-PBE0": 12.3, "r²SCAN": 13.1, "PBEsol": 16.5}, {"member": "Mg_Al, S = 1/2", "HSE06": -26.2, "DD-PBE0": -27.3, "r²SCAN": -22.4, "PBEsol": -17.2}, {"member": "N_O, S = 1/2", "HSE06": -23.5, "DD-PBE0": -24.3, "r²SCAN": -25.0, "PBEsol": -21.4}, {"member": "Si_Al, S = 1/2", "note": "never the lowest charge", "HSE06": 7.43, "DD-PBE0": 6.56, "r²SCAN": 8.04, "PBEsol": 11.4}, {"member": "Zn_Al, S = 1/2", "HSE06": -23.4, "DD-PBE0": -25.2, "r²SCAN": -18.0, "PBEsol": -13.8}, {"member": "Zr_Al, S = 1/2", "note": "a small coupling of Zr is rough; the PAW file's error in its metal's a is large; never the lowest charge", "HSE06": 26.9, "DD-PBE0": 25.7, "r²SCAN": 27.4, "PBEsol": 30.1}, {"member": "v_Al, S = 3/2", "note": "another state is close", "HSE06": -8.86, "DD-PBE0": -9.13, "r²SCAN": -7.7, "PBEsol": -6.79}], "agreement": {"margin": 1.0, "all methods": {"on_each_member's_sign": {"agree": 15, "disagree": 0}, "on_each_pair's_order": {"agree": 95, "disagree": 2, "too_close_to_tell": 8}}, "DD-PBE0 against HSE06": {"on_each_member's_sign": {"agree": 15, "disagree": 0}, "on_each_pair's_order": {"agree": 98, "disagree": 0, "too_close_to_tell": 7}, "mean_difference": -0.797, "mean_absolute_difference_as_percent_of_the_mean_size": 4.6, "mean_absolute_difference_in_changes_between_members_as_percent_of_their_mean_size": 2.3}, "r²SCAN against HSE06": {"on_each_member's_sign": {"agree": 15, "disagree": 0}, "on_each_pair's_order": {"agree": 97, "disagree": 1, "too_close_to_tell": 7}, "mean_difference": 0.807, "mean_absolute_difference_as_percent_of_the_mean_size": 7.3, "mean_absolute_difference_in_changes_between_members_as_percent_of_their_mean_size": 8.1}, "PBEsol against HSE06": {"on_each_member's_sign": {"agree": 15, "disagree": 0}, "on_each_pair's_order": {"agree": 97, "disagree": 2, "too_close_to_tell": 6}, "mean_difference": 4.12, "mean_absolute_difference_as_percent_of_the_mean_size": 23.1, "mean_absolute_difference_in_changes_between_members_as_percent_of_their_mean_size": 13.3}}}, {"quantity": "the principal hyperfine coupling of ¹⁷O, for the shell and along the axis where it's largest in HSE06, in MHz", "methods_and_checks": ["These are calculated by DFT in VASP, in HSE06, a dielectric-dependent PBE0, r²SCAN and PBEsol, all at HSE06's static structure, with no spin–orbit coupling. Even in the hybrids, a small isotropic part can be off by tens of per cent or more for that reason, as each record's tests on radicals show. Each cell has one k-point. For the same spin density a coupling goes as 1/S. Against measured couplings, HSE06's median error in size was 7% for nuclei other than transition-metal guests' own, which passed our check, and 39% for those, which missed it: d³ and d⁵ ions were too small, and the d⁷ and d⁸ ions of Co, Ni and Cu too large."], "members": [{"member": "C_Al, S = 1/2", "note": "never the lowest charge", "HSE06": -42.0, "DD-PBE0": -42.7, "r²SCAN": -49.0, "PBEsol": -37.3}, {"member": "C_O, S = 1", "HSE06": -26.5, "DD-PBE0": -27.0, "r²SCAN": -28.2, "PBEsol": -24.6}, {"member": "Ca_Al, S = 1/2", "HSE06": -236.0, "DD-PBE0": -251.0, "r²SCAN": -239.0, "PBEsol": -167.0}, {"member": "Cl_O, S = 1/2", "note": "never the lowest charge", "HSE06": -194.0, "DD-PBE0": -198.0, "r²SCAN": -194.0, "PBEsol": -179.0}, {"member": "Cu_i, S = 1/2", "note": "the PAW file's error in its metal's a is large; never the lowest charge", "HSE06": -181.0, "DD-PBE0": -184.0, "r²SCAN": -181.0, "PBEsol": -168.0}, {"member": "F_O, S = 1/2", "note": "never the lowest charge", "HSE06": -148.0, "DD-PBE0": -150.0, "r²SCAN": -150.0, "PBEsol": -142.0}, {"member": "Ge_Al, S = 1/2", "note": "never the lowest charge", "HSE06": -174.0, "DD-PBE0": -179.0, "r²SCAN": -178.0, "PBEsol": -158.0}, {"member": "H_i, S = 1/2", "note": "never the lowest charge", "HSE06": -64.5, "DD-PBE0": -65.6, "r²SCAN": -66.9, "PBEsol": -63.4}, {"member": "Hf_Al, S = 1/2", "note": "never the lowest charge", "HSE06": -85.9, "DD-PBE0": -88.1, "r²SCAN": -92.2, "PBEsol": -78.5}, {"member": "Mg_Al, S = 1/2", "HSE06": -266.0, "DD-PBE0": -286.0, "r²SCAN": -265.0, "PBEsol": -170.0}, {"member": "N_O, S = 1/2", "HSE06": -30.4, "DD-PBE0": -30.5, "r²SCAN": -34.2, "PBEsol": -30.4}, {"member": "Si_Al, S = 1/2", "note": "never the lowest charge", "HSE06": -204.0, "DD-PBE0": -208.0, "r²SCAN": -204.0, "PBEsol": -186.0}, {"member": "Zn_Al, S = 1/2", "HSE06": -243.0, "DD-PBE0": -273.0, "r²SCAN": -213.0, "PBEsol": -141.0}, {"member": "Zr_Al, S = 1/2", "note": "a small coupling of Zr is rough; the PAW file's error in its metal's a is large; never the lowest charge", "HSE06": -14.9, "DD-PBE0": -14.7, "r²SCAN": -19.8, "PBEsol": -17.3}, {"member": "v_Al, S = 3/2", "note": "another state is close", "HSE06": -97.5, "DD-PBE0": -103.0, "r²SCAN": -104.0, "PBEsol": -69.7}], "agreement": {"margin": 1.0, "all methods": {"on_each_member's_sign": {"agree": 15, "disagree": 0}, "on_each_pair's_order": {"agree": 93, "disagree": 10, "too_close_to_tell": 2}}, "DD-PBE0 against HSE06": {"on_each_member's_sign": {"agree": 15, "disagree": 0}, "on_each_pair's_order": {"agree": 105, "disagree": 0}, "mean_difference": -6.19, "mean_absolute_difference_as_percent_of_the_mean_size": 4.6, "mean_absolute_difference_in_changes_between_members_as_percent_of_their_mean_size": 8.2}, "r²SCAN against HSE06": {"on_each_member's_sign": {"agree": 15, "disagree": 0}, "on_each_pair's_order": {"agree": 104, "disagree": 1}, "mean_difference": -0.707, "mean_absolute_difference_as_percent_of_the_mean_size": 3.6, "mean_absolute_difference_in_changes_between_members_as_percent_of_their_mean_size": 6.9}, "PBEsol against HSE06": {"on_each_member's_sign": {"agree": 15, "disagree": 0}, "on_each_pair's_order": {"agree": 93, "disagree": 10, "too_close_to_tell": 2}, "mean_difference": 25.0, "mean_absolute_difference_as_percent_of_the_mean_size": 18.9, "mean_absolute_difference_in_changes_between_members_as_percent_of_their_mean_size": 33.7}}}]}